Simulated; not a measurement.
{"series": "Pt clusters on TiN(111), with a full layer of NH in the places of the next N", "what_changes": "the number of atoms", "about": "These values are gathered from the members' own records, and the series may have further members that aren't given here. A pair of members is compared in the methods that have both. The methods disagree on it if two put it in opposite orders, each by more than any stated margin, and it's otherwise too close to tell if one is within that margin. Signs are counted likewise. A percentage is null where the mean size is within the margin. Agreement between methods doesn't show that they're right.", "quantities": [{"quantity": "heaped less flat, for the whole cluster (positive if flat is lower), in eV", "methods_and_checks": ["Slab DFT in our DFT code, on the lowest flat and heaped clusters that a search with learned potentials and DFT found. Each semilocal method relaxed those, and any hybrid's or VASP's values are single points. A positive binding is a gain. One that breaks or much stretches a bond of the slab counts as reacted, and is used only where no other was found, or where most clusters react. A cluster is heaped if an atom sits on top of others, or stands over 1.2 Å above one and clearly further from the slab, so an upright one counts. Any other is called flat, and can be tilted, puckered or even three-dimensional. Either may be a saddle. This method missed our own marks against measurements. In r²SCAN+rVV10, dimers' binding on metals had a median error of 47% (0.09 eV; always guessing the measured median gives 34%), too strong in 6 of 14, with the right sign in 10 of 11 changes over 0.1 eV. Lone atoms' binding, nearly all on metals, had a median error of 26% (0.53 eV; always guessing the measured median gives 15%), too strong in 21 of 26, with the right sign in 48 of 62 changes over 0.1 eV. Whether the flat cluster of six is the lower gave the observed wetting in 50 of 59 pairs, and wrongly said 'wets' in 9 and 'does not wet' in 0, while guessing that metals alone are wetted gets 50. No nitride, silica or passivated face was among these. The search can miss a form's lowest cluster, and the slab, its mesh or a sheet's cell can be too small. A search of twice the effort from another seed, on 25 random pairs whose surface mostly stays intact, ended over 0.1 eV lower for 8 of 129 structures and as much higher for 1 (by at most 1.2 eV, or 11% of that one's binding against free atoms). It found 6 forms that the first hadn't, and missed 3. With a denser mesh (and a metal one layer thicker) or a wider sheet, the binding per atom of 12 clusters of four against free atoms moved by at most 0.09 eV (2%). Heaped less flat moved by at most 0.11 eV (10% of its mean size), but for one case whose new search missed the lowest heap, by 2.0 eV."], "members": [{"member": "2 atoms", "note": "A reacted structure lies 1.0 eV lower in r²SCAN+rVV10. Its own record lists doubts.", "r²SCAN+rVV10": -0.65, "RPBE": -0.3, "PBEsol": -0.71}, {"member": "3 atoms", "note": "A reacted structure lies 1.7 eV lower in r²SCAN+rVV10. Its own record lists doubts.", "r²SCAN+rVV10": -0.93, "RPBE": -0.69, "PBEsol": -1.06}, {"member": "4 atoms", "note": "A reacted structure lies 1.3 eV lower in r²SCAN+rVV10. Its own record lists doubts.", "r²SCAN+rVV10": -1.06, "RPBE": 0.19, "PBEsol": -1.8}], "agreement": {"margin": 0.05, "all methods": {"on_each_member's_sign": {"agree": 2, "disagree": 1}, "on_each_pair's_order": {"agree": 1, "disagree": 2}}, "RPBE against r²SCAN+rVV10": {"on_each_member's_sign": {"agree": 2, "disagree": 1}, "on_each_pair's_order": {"agree": 1, "disagree": 2}, "mean_difference": 0.613, "mean_absolute_difference_as_percent_of_the_mean_size": 69.7, "mean_absolute_difference_in_changes_between_members_as_percent_of_their_mean_size": 246.3}, "PBEsol against r²SCAN+rVV10": {"on_each_member's_sign": {"agree": 3, "disagree": 0}, "on_each_pair's_order": {"agree": 3, "disagree": 0}, "mean_difference": -0.31, "mean_absolute_difference_as_percent_of_the_mean_size": 35.2, "mean_absolute_difference_in_changes_between_members_as_percent_of_their_mean_size": 165.9}}}, {"quantity": "binding of the last atom, against a lone adatom, in eV", "methods_and_checks": ["Slab DFT in our DFT code, on the lowest flat and heaped clusters that a search with learned potentials and DFT found. Each semilocal method relaxed those, and any hybrid's or VASP's values are single points. A positive binding is a gain. One that breaks or much stretches a bond of the slab counts as reacted, and is used only where no other was found, or where most clusters react. A cluster is heaped if an atom sits on top of others, or stands over 1.2 Å above one and clearly further from the slab, so an upright one counts. Any other is called flat, and can be tilted, puckered or even three-dimensional. Either may be a saddle. This method missed our own marks against measurements. In r²SCAN+rVV10, dimers' binding on metals had a median error of 47% (0.09 eV; always guessing the measured median gives 34%), too strong in 6 of 14, with the right sign in 10 of 11 changes over 0.1 eV. Lone atoms' binding, nearly all on metals, had a median error of 26% (0.53 eV; always guessing the measured median gives 15%), too strong in 21 of 26, with the right sign in 48 of 62 changes over 0.1 eV. Whether the flat cluster of six is the lower gave the observed wetting in 50 of 59 pairs, and wrongly said 'wets' in 9 and 'does not wet' in 0, while guessing that metals alone are wetted gets 50. No nitride, silica or passivated face was among these. The search can miss a form's lowest cluster, and the slab, its mesh or a sheet's cell can be too small. A search of twice the effort from another seed, on 25 random pairs whose surface mostly stays intact, ended over 0.1 eV lower for 8 of 129 structures and as much higher for 1 (by at most 1.2 eV, or 11% of that one's binding against free atoms). It found 6 forms that the first hadn't, and missed 3. With a denser mesh (and a metal one layer thicker) or a wider sheet, the binding per atom of 12 clusters of four against free atoms moved by at most 0.09 eV (2%). Heaped less flat moved by at most 0.11 eV (10% of its mean size), but for one case whose new search missed the lowest heap, by 2.0 eV."], "members": [{"member": "2 atoms", "note": "A reacted structure lies 1.0 eV lower in r²SCAN+rVV10. Its own record lists doubts.", "r²SCAN+rVV10": 1.62, "RPBE": 1.66, "PBEsol": 1.33}, {"member": "3 atoms", "note": "A reacted structure lies 1.7 eV lower in r²SCAN+rVV10. Its own record lists doubts.", "r²SCAN+rVV10": 2.2, "RPBE": 2.29, "PBEsol": 2.1}, {"member": "4 atoms", "note": "A reacted structure lies 1.3 eV lower in r²SCAN+rVV10. Its own record lists doubts.", "r²SCAN+rVV10": 1.91, "RPBE": 1.2, "PBEsol": 2.39}, {"member": "5 atoms", "note": "A reacted structure lies 1.0 eV lower in r²SCAN+rVV10. Its own record lists doubts.", "r²SCAN+rVV10": 2.37, "RPBE": 2.69, "PBEsol": 1.96}, {"member": "6 atoms", "note": "A reacted structure lies 0.8 eV lower in r²SCAN+rVV10. Its own record lists doubts.", "r²SCAN+rVV10": 2.35, "RPBE": 2.23, "PBEsol": 2.33}], "agreement": {"margin": 0.05, "all methods": {"on_each_member's_sign": {"agree": 5, "disagree": 0}, "on_each_pair's_order": {"agree": 3, "disagree": 7}}, "RPBE against r²SCAN+rVV10": {"on_each_member's_sign": {"agree": 5, "disagree": 0}, "on_each_pair's_order": {"agree": 7, "disagree": 2, "too_close_to_tell": 1}, "mean_difference": -0.076, "mean_absolute_difference_as_percent_of_the_mean_size": 12.2, "mean_absolute_difference_in_changes_between_members_as_percent_of_their_mean_size": 117.0}, "PBEsol against r²SCAN+rVV10": {"on_each_member's_sign": {"agree": 5, "disagree": 0}, "on_each_pair's_order": {"agree": 5, "disagree": 4, "too_close_to_tell": 1}, "mean_difference": -0.068, "mean_absolute_difference_as_percent_of_the_mean_size": 12.4, "mean_absolute_difference_in_changes_between_members_as_percent_of_their_mean_size": 105.7}}}, {"quantity": "energy per atom over the bulk metal, in eV", "methods_and_checks": ["Slab DFT in our DFT code, on the lowest flat and heaped clusters that a search with learned potentials and DFT found. Each semilocal method relaxed those, and any hybrid's or VASP's values are single points. A positive binding is a gain. One that breaks or much stretches a bond of the slab counts as reacted, and is used only where no other was found, or where most clusters react. A cluster is heaped if an atom sits on top of others, or stands over 1.2 Å above one and clearly further from the slab, so an upright one counts. Any other is called flat, and can be tilted, puckered or even three-dimensional. Either may be a saddle. This method missed our own marks against measurements. In r²SCAN+rVV10, dimers' binding on metals had a median error of 47% (0.09 eV; always guessing the measured median gives 34%), too strong in 6 of 14, with the right sign in 10 of 11 changes over 0.1 eV. Lone atoms' binding, nearly all on metals, had a median error of 26% (0.53 eV; always guessing the measured median gives 15%), too strong in 21 of 26, with the right sign in 48 of 62 changes over 0.1 eV. Whether the flat cluster of six is the lower gave the observed wetting in 50 of 59 pairs, and wrongly said 'wets' in 9 and 'does not wet' in 0, while guessing that metals alone are wetted gets 50. No nitride, silica or passivated face was among these. The search can miss a form's lowest cluster, and the slab, its mesh or a sheet's cell can be too small. A search of twice the effort from another seed, on 25 random pairs whose surface mostly stays intact, ended over 0.1 eV lower for 8 of 129 structures and as much higher for 1 (by at most 1.2 eV, or 11% of that one's binding against free atoms). It found 6 forms that the first hadn't, and missed 3. With a denser mesh (and a metal one layer thicker) or a wider sheet, the binding per atom of 12 clusters of four against free atoms moved by at most 0.09 eV (2%). Heaped less flat moved by at most 0.11 eV (10% of its mean size), but for one case whose new search missed the lowest heap, by 2.0 eV."], "members": [{"member": "2 atoms", "note": "A reacted structure lies 1.0 eV lower in r²SCAN+rVV10. Its own record lists doubts.", "r²SCAN+rVV10": 3.1, "RPBE": 2.55, "PBEsol": 3.1}, {"member": "3 atoms", "note": "A reacted structure lies 1.7 eV lower in r²SCAN+rVV10. Its own record lists doubts.", "r²SCAN+rVV10": 2.63, "RPBE": 2.07, "PBEsol": 2.63}, {"member": "4 atoms", "note": "A reacted structure lies 1.3 eV lower in r²SCAN+rVV10. Its own record lists doubts.", "r²SCAN+rVV10": 2.47, "RPBE": 2.1, "PBEsol": 2.31}, {"member": "5 atoms", "note": "A reacted structure lies 1.0 eV lower in r²SCAN+rVV10. Its own record lists doubts.", "r²SCAN+rVV10": 2.28, "RPBE": 1.82, "PBEsol": 2.21}, {"member": "6 atoms", "note": "A reacted structure lies 0.8 eV lower in r²SCAN+rVV10. Its own record lists doubts.", "r²SCAN+rVV10": 2.16, "RPBE": 1.71, "PBEsol": 2.08}], "agreement": {"margin": 0.04, "all methods": {"on_each_member's_sign": {"agree": 5, "disagree": 0}, "on_each_pair's_order": {"agree": 9, "disagree": 0, "too_close_to_tell": 1}}, "RPBE against r²SCAN+rVV10": {"on_each_member's_sign": {"agree": 5, "disagree": 0}, "on_each_pair's_order": {"agree": 9, "disagree": 0, "too_close_to_tell": 1}, "mean_difference": -0.478, "mean_absolute_difference_as_percent_of_the_mean_size": 18.9, "mean_absolute_difference_in_changes_between_members_as_percent_of_their_mean_size": 21.5}, "PBEsol against r²SCAN+rVV10": {"on_each_member's_sign": {"agree": 5, "disagree": 0}, "on_each_pair's_order": {"agree": 10, "disagree": 0}, "mean_difference": -0.062, "mean_absolute_difference_as_percent_of_the_mean_size": 2.5, "mean_absolute_difference_in_changes_between_members_as_percent_of_their_mean_size": 17.9}}}]}